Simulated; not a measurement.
{"formula": "Y2Pt3Si2", "space_group": "Pbam", "property": "orbital make-up of the electronic states", "method": {"name": "r²SCAN, with Löwdin's projections of the states", "program": "our DFT code", "known_error": "In our tests on 61 crystals, our DFT code and VASP agreed within 0.05 eV on a centre and 1 point on a share nine times in ten, but another choice of orbitals often changes a share by 10 to 60% of itself, and typically moves a centre by 0.1 eV, or by 0.3 for an early metal's d and 0.7 for a metal's p."}, "notes": ["Our DFT code projects the states on free atoms' orbitals, made orthogonal by Löwdin's method, and our own script averages over energy, so counts and shares are approximate.", "A shell's centre is the mean energy of the middle 80% of its filled states, over all its element's atoms, and its marks are the means around their 10% and 90% points. Its count includes its share of the bonds, so a formally empty shell has one too.", "Energies are from the Fermi level, and states are counted down to −12 eV, or −17 for Y 4d and Si 3p. A shell may have gaps between its marks, so its centre is a mean and needn't be a level. Weight in a distant band can pull a mark far out, and the centre too.", "Densities of states are of both spins, and are converged to about 5%, except beside narrow peaks and in dips. Those at the Fermi level are averaged over about 0.1 eV, so beside a steep edge they take in its tail.", "The rest of the states lies in shells that aren't named, such as most elements' outer s, or in no orbital, as between the atoms. Most metals' empty p shells aren't projected on, so their neighbours' counts and shares take in part of that weight.", "The d shell of Y is wide enough to take in part of the neighbours' states, so its weight in the filled states and at the Fermi level can be too high.", "These states are calculated without spin–orbit coupling, which would split Pt 5d."], "structure": {"cell": {"a": 6.682, "b": 8.872, "c": 4.173}, "sites": [["Y", "4g", 0.1121, 0.3298, 0], ["Pt", "2a", 0, 0, 0], ["Pt", "4h", 0.1976, 0.5918, 0.5], ["Si", "4h", 0.0732, 0.8585, 0.5]], "relaxed_in": "r²SCAN", "starting_structure": "a guess, made by putting other elements into another crystal's structure, and relaxing or resizing it with learned potentials"}, "values": {"filled_shells": {"Y 4d": {"electrons_per_atom": 2.2, "centre_eV": -3.0, "lower_mark_eV": -7.0, "upper_mark_eV": -0.6}, "Pt 5d": {"electrons_per_atom": 8.9, "centre_eV": -3.97, "lower_mark_eV": -5.9, "upper_mark_eV": -2.2}, "Si 3p": {"electrons_per_atom": 2.9, "centre_eV": -4.13, "lower_mark_eV": -7.4, "upper_mark_eV": -1.0}}, "states_at_the_fermi_level_per_eV_per_atom": 0.23, "mean_states_per_eV_per_atom_in_ranges_from_the_fermi_level": {"−1.5 to 0 eV": 0.41, "−0.3 to 0 eV": 0.21, "0 to 0.3 eV": 0.22, "0 to 1.5 eV": 0.39}, "shares_at_the_fermi_level_percent": {"Y 4d": 37, "Si 3p": 24, "Pt 5d": 23, "the rest": 16}, "states_at_the_fermi_level_per_eV_per_atom_of_its_element": {"Y 4d": 0.29, "Pt 5d": 0.13, "Si 3p": 0.2}}, "ground_state": {"method": "r²SCAN", "program": "our DFT code", "energy_above_hull_meV_per_atom": 0, "magnetic_order": "none"}, "notes_on_the_results": {"notes": ["Within 1.5 eV of the Fermi level the density of states, per eV and atom and averaged over about 0.1 eV, is highest (0.85) at +1.40 eV. Within 1.5 eV of the Fermi level it is lowest (0.12) at +0.55 eV."]}, "run_times": {"this_property": ["Our DFT code, r²SCAN single point with density of states (14 atoms, 216 k-points, 1,280-point k-mesh for the density of states): 40 s on 16 vCPUs (AMD EPYC)."]}}